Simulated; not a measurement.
{"reaction": "Ti(N(CH3)2)2Cl2 + Zn(C2H5)2 → Ti(N(CH3)2)2(C2H5)Cl + Zn(C2H5)Cl", "what": "Exchange of ligands in the gas: Cl on Ti changes places with C2H5 on the Zn of Zn(C2H5)2.", "about": "One reaction of two uncharged molecules in the gas. The first is a precursor for atomic layer or chemical vapour deposition, a fragment of one or the product of its earlier exchanges, and the other a co-reactant, etchant, by-product or radical that it may meet. Such reactions run where doses overlap, and are only analogues of those on a surface. The reaction was listed by rule, so the same pair may react faster in another way, and its molecules may never have been made. Each is taken as a monomer, though some, such as BH3 and many of Al's, dimerise. Formulas show which atoms are joined, and no multiple bonds.", "method": {"program": "PySCF 2.15.1, in Gaussian basis sets with density fitting. Elements beyond Kr have scalar-relativistic core potentials, and lighter ones no relativity.", "search": "The learned potential OrbMol-v2 searched each molecule's shapes, conformers and spins. It sought the path from random guesses with the bonds half made, and by drawing the free molecules together, and followed each saddle down on both sides. Isomers of one complex are taken to interconvert freely.", "structures": "The lowest few forms of each molecule and the lowest path's saddles were relaxed in ωB97X-D3(BJ), in def2-TZVP with def2-SVP on C and H. So were that path's intermediates, and the reactants' complex and the deepest one where the potential binds them by over 34 kJ/mol, in one whole spin. That functional also gave the harmonic vibrations (by finite differences), the dipoles, the Mayer bond orders and the Hirshfeld charges, whose free atoms are spherical, spin-restricted Hartree–Fock ones.", "energies": "Single points on those structures in def2-TZVPD, with no counterpoise correction. ωB97M-V is the main method, and each molecule has the spin that is lowest in it. Open shells are unrestricted, and so is a singlet saddle, pair's complex or molecule with a partly filled d shell, where ωB97X-D3(BJ) finds that lower. Those states were tested for stability only in that functional, from which the others start. The d⁰ molecules of Cr, Ru and Os were tested too, unless a doubt says otherwise, but are taken as open shells only where all four functionals prefer that by 8 kJ/mol or more, since exact exchange favours it. Other singlet molecules are restricted and untested. r²SCAN has no exact exchange, and usually puts barriers too low. Spin–orbit coupling is left out, but for the levels of free O, OH and halogen atoms, which are from separate first-order PBE0 runs in our DFT code.", "thermal_terms": "Ideal gases at 1 bar, of rigid rotors with unscaled harmonic vibrations, each in one conformer. The entropy of modes under about 100 cm⁻¹ is damped by Grimme's formula. All the methods share these terms."}, "known_errors": ["Against measurements on small molecules, ωB97M-V missed three of our five marks. Its reaction enthalpies are off by 7 kJ/mol on average (8%) in 27 cases with no transition metal, which passed, and by 20 (24%) in 14 with one, which missed. Its 16 rates of abstraction are off threefold on average, which passed. Its 12 other rates are off twentyfold, and their changes between like cases by 106%, which missed. The worst are its only two of transition metals: Ti(NMe2)4 with NH3 is ten million times too slow, for no known reason, and Fe(CO)4 with H2, which changes spin, 20,000 times too fast. Its 20 activation energies are off by 7 kJ/mol (42%), which missed. In that order CCSD(T), which lacks that Ti case, is off by 6%, 16%, elevenfold, eightfold and 21%. Four more cases have no calculated rate. Nearly all the rates are of silanes and germanes, and none is of Mo, W, Ru, Rh or Ir, nor of an exchange between centres, a silylation, an addition to an oxo or a transfer of O.", "In 47 random cases with a rate, most of them small, a separate search from other random starts gave one over ten times higher in 1 (2%), by 300,000 times, and over ten times lower in 2.", "DFT refines only the potential's lowest saddle for a stage, unless that fails. "], "molecules": {"Ti(N(CH3)2)2Cl2": {"spin": "singlet", "reacting_bonds": ["Ti–Cl 2.23 Å, order 1.03"], "dipole_D": 4.69, "symmetry_number": 1}, "Zn(C2H5)2": {"spin": "singlet", "reacting_bonds": ["Zn–C 1.96 Å, order 0.97"], "charges_e": ["Zn +0.48"], "dipole_D": 0.13, "symmetry_number": 2}, "Ti(N(CH3)2)2(C2H5)Cl": {"spin": "singlet", "reacting_bonds": ["Ti–C 2.08 Å, order 1.08"], "dipole_D": 3.54, "symmetry_number": 1}, "Zn(C2H5)Cl": {"spin": "singlet", "reacting_bonds": ["Zn–Cl 2.11 Å, order 1.02"], "charges_e": ["Zn +0.50"], "dipole_D": 2.61, "symmetry_number": 1}}, "reaction_enthalpy_at_298_K_kJ_mol": {"ωB97M-V": 22.3, "PW6B95-D3(BJ)": 25.6, "PBE0-D3(BJ)": 26.4, "r²SCAN-D4": 32.4, "range": "10.1 kJ/mol, 38% of their mean size", "signs": "agree"}, "of_which_zero_point_kJ_mol": -1.6, "reaction_entropy_at_298_K_J_mol_K": -5.2, "ωB97M-V_reaction_free_energy_at_1_bar_kJ_mol": {"100 °C": 24.3, "200 °C": 24.8, "300 °C": 25.3, "400 °C": 25.8}, "paths": [{"whole_spin": "singlet", "tries": 272, "path": "The lowest found, which DFT didn't confirm whole, so it has no rate. A lower one may exist.", "stages": [{"no_saddle_in_DFT": "The potential has one between the reactants' complex and the products' complex. DFT converged no saddle from it.", "electronic_energy_of_the_potentials_saddle_over_the_free_reactants_kJ_mol": {"ωB97M-V": -15.1, "PW6B95-D3(BJ)": -24.6, "PBE0-D3(BJ)": -12.7, "r²SCAN-D4": -14.0, "range": "11.9 kJ/mol, 72% of their mean size", "signs": "agree"}}], "lowest_complexes_found": [{"what": "the products' complex", "enthalpy_over_the_free_reactants_at_298_K_kJ_mol": {"ωB97M-V": -54.0, "PW6B95-D3(BJ)": -56.4, "PBE0-D3(BJ)": -48.3, "r²SCAN-D4": -44.0, "range": "12.4 kJ/mol, 24% of their mean size", "signs": "agree"}, "entropy_at_298_K_J_mol_K": -216.8, "parting": ["Ti–Cl 2.56 Å, order 0.58", "Zn–C 4.37 Å, order 0.00"], "forming": ["Ti–C 2.06 Å, order 1.18", "Zn–Cl 2.37 Å, order 0.53"], "other_bonds_between_the_two": ["Ti–C 2.74 Å, order 0.13", "N–Zn 2.26 Å, order 0.24", "N–Zn 2.15 Å, order 0.33"], "charge_on_the_first_reactants_atoms_e": -0.11}, {"what": "the reactants' complex", "enthalpy_over_the_free_reactants_at_298_K_kJ_mol": {"ωB97M-V": -32.9, "PW6B95-D3(BJ)": -34.8, "PBE0-D3(BJ)": -28.9, "r²SCAN-D4": -29.7, "range": "5.9 kJ/mol, 19% of their mean size", "signs": "agree"}, "entropy_at_298_K_J_mol_K": -201.8, "parting": ["Ti–Cl 2.24 Å, order 1.02", "Zn–C 1.98 Å, order 0.97"], "forming": ["Ti–C 3.69 Å, order 0.03", "Zn–Cl 2.86 Å, order 0.09"], "charge_on_the_first_reactants_atoms_e": 0.14}]}], "run_times": ["search over shapes, conformers and spins, with the learned potential OrbMol-v2, 3 runs (9 to 21 atoms): 19 to 84 s each on 4 vCPUs (AMD EPYC).", "ωB97X-D3(BJ) relaxations and vibrations, and single points in four functionals, in PySCF, 2 runs (15 to 21 atoms): 303 to 2,539 s each on 8 vCPUs (AMD EPYC).", "search over shapes, conformers and spins, with the learned potential OrbMol-v2 (27 atoms): 118 s on 16 vCPUs (AMD EPYC).", "ωB97X-D3(BJ) relaxations and vibrations, and single points in four functionals, in PySCF (27 atoms): 2,587 s on 16 vCPUs (Intel Xeon).", "ωB97X-D3(BJ) relaxations and vibrations, and single points in four functionals, in PySCF (9 atoms): 205 s on 4 vCPUs (AMD EPYC).", "search for a reaction's path, with the learned potential OrbMol-v2, 2 runs (36 atoms): 1,921 to 3,936 s each on 16 vCPUs (AMD EPYC, Intel Xeon).", "ωB97X-D3(BJ) saddle search and vibrations, and single points in four functionals, in PySCF (36 atoms): 27,674 s on 32 vCPUs (AMD EPYC).", "ωB97X-D3(BJ) relaxation of a complex, its vibrations, and single points in four functionals, in PySCF, 2 runs (36 atoms): 4,846 to 7,092 s each on 32 vCPUs (AMD EPYC)."]}